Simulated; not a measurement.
{"material": "P3₁21 GeO₂(10-10) on I4₁22 CdAs₂(110)", "family": "junctions of semiconductors and insulators", "design": {"substrate": "CdAs2", "film": "GeO2 P3_121", "fit": 1}, "method": "One abrupt interface between two stoichiometric slabs in vacuum, at 0 K, with the film strained to the substrate. Indices are on the axes of each space group's standard setting. Each crystal was relaxed beforehand in r²SCAN+rVV10 in VASP. The learned potential PET-MAD ranked its faces and endings, and with D3 chose the arrangement, and but for magnetic metals and some other magnets set the film's thinning and inner displacements and each slab's far face, which DFT holds as they are. r²SCAN+rVV10 in our DFT code (PAW, 480 eV, dipole correction) relaxed up to 6 Å on each side of the interface, and the same atoms of each slab alone, for up to three pairs of endings. The values are those of the pair with the highest work of separation less the cost of its two cuts, which is the potential's less what the bare slabs gain in DFT. Band edges are those of the unstrained bulk crystals in HSE06, plus any spin–orbit shift from r²SCAN in VASP, lined up by the atoms' potentials in each slab's middle, and followed to the interface along any field there.", "check_against_measurements": {"summary": "The valence offsets were compared with published measurements on 103 pairs, whatever face was measured, and the conduction offsets on 40, many of them derived from measured gaps. They were 0.91 and 0.93 eV off (root mean square). Half of the valence offsets were within 0.38 eV, but 19 missed by over 1 eV, and the worst by 3.9 eV. Sorted afterwards, those with a face that is said to be made neutral by a partly filled plane, or with a warning of a field, did no better than predicting no change, and those with a gap of over 6 eV were about 1.2 eV off. The work and the dipole are unchecked. About a fifth of the library was added after this comparison: most of its magnets, ordered alloys and semimetals, every crystal of over 24 atoms, and those with Pr, Nd or a noble gas.", "properties": {"valence offset": {"bar": "missed, with a mean error in a change of 0.92 eV, against a bar of 0.35 and 1.76 for predicting no change", "least_change_taken_as_resolved": "0.95 eV"}, "conduction offset": {"bar": "missed, with a mean error in a change of 0.70 eV, against a bar of 0.35 and 1.42 for predicting no change", "least_change_taken_as_resolved": "0.95 eV"}}}, "known_limit": "Our DFT code often warns that a k-mesh, which is shifted off Γ, lacks the crystal's symmetry. For 107 bulk crystals with that warning, the HSE06 gaps were within 0.1 eV of VASP's. Its effect on the slabs is untested.", "warnings": ["Nothing tests how far the two crystals would react in time, or whether this interface could be grown. Other faces, endings or oxygen contents can give very different values."], "caution": "Some of these results are doubtful; see the notes after them.", "substrate": {"formula": "CdAs2", "space_group": "I4_122", "lattice_lengths_A": [7.997, 7.997, 4.701], "face": "(110)", "cells_in_the_ending": 2, "outer_planes_before_relaxing": "Cd, As₄ at 1.8 Å, Cd₂ at 2.8 Å", "on_the_relaxed_bare_face": "each element's outermost atom lies at a depth of 0.0 Å for Cd and 1.0 Å for As", "hse06_gap_eV": 0.91, "r2scan_rvv10_gap_without_spin_orbit_coupling_eV": 0.6, "spin_orbit_coupling_included": true, "bare_ionisation_energy_eV": 4.53, "bare_electron_affinity_eV": 3.62}, "film": {"formula": "GeO2", "space_group": "P3_121", "lattice_lengths_A": [4.927, 4.927, 5.651], "face": "(10-10)", "cells_in_the_ending": 1, "outer_planes_before_relaxing": "O, GeO at 0.5 Å, GeO at 1.2 Å, O at 1.6 Å", "on_the_relaxed_bare_face": "each element's outermost atom lies at a depth of 0.0 Å for O and 0.8 Å for Ge", "note": "The lattice lengths are the unstrained crystal's, and the bare levels the strained film's.", "hse06_gap_eV": 5.43, "r2scan_rvv10_gap_without_spin_orbit_coupling_eV": 4.14, "spin_orbit_coupling_included": true, "bare_ionisation_energy_eV": 9.36, "bare_electron_affinity_eV": 3.92}, "fit": "2 cells of GeO₂(10-10) on 2 of CdAs₂(110), with [1-210] along [001], in 53.2 Å² and 138 atoms; the film is strained by +0.1% and −4.6% in the plane and +2.0% along its normal", "values": {"valence_offset_eV": -2.84, "conduction_offset_eV": 1.68, "work_of_separation_J_per_m2": 1.31, "shortest_distance_across_A": 1.79, "interface_dipole_eV": 1.98, "alignment": "straddling (type I), with the lower conduction edge in CdAs₂ and the higher valence edge in CdAs₂"}, "standard_errors": {}, "definitions": {"valence_offset_eV": "The film's valence edge less the substrate's.", "conduction_offset_eV": "The film's conduction edge less the substrate's.", "work_of_separation_J_per_m2": "The energy to part the interface into two relaxed slabs, with the film still strained.", "shortest_distance_across_A": "The shortest distance between an atom of the substrate and one of the film.", "interface_dipole_eV": "How far joining raises the film's levels against the substrate's, from where a common vacuum level puts them."}, "search": ["the learned potential PET-MAD, with D3's dispersion, relaxed 32 placings of 2 pairs of endings, and has a work of separation of 1.32 J/m² for this one", "CdAs₂(110) is made neutral by a partly filled outer plane, and ends, before relaxing and in 2 cells of its face, in Cd, As₄ at 1.8 Å, Cd₂ at 2.8 Å", "GeO₂ ends, before relaxing and in one cell of its face, in O, GeO at 0.5 Å, GeO at 1.2 Å, O at 1.6 Å", "GeO₂ is chiral, and the search may have laid it in either hand"], "other_endings": ["in the same DFT with GeO₂ ending in O, Ge at 0.4 Å, O at 0.7 Å, O at 1.7 Å, which ranks 0.22 J/m² behind: valence offset −3.23 eV, conduction offset +1.29 eV, dipole +3.32 eV and work of separation 1.41 J/m², with a bare ionisation energy of 11.09 eV for GeO₂ and O–As nearest across (its joined cell's furthest atom, of Cd, moved 0.66 Å; less sure, for states deep in a bare slab's gap)"], "bonding": "shortest distance across 1.79 Å (O–As, the film's atom first); contacts within 1.17 times their covalent radii and 0.7 Å of both atoms' shortest: O–As 1.9 per nm² at 1.79 Å, O–Cd 3.8 per nm² at 2.16–2.36 Å, Ge–Cd 1.9 per nm² at 2.48 Å, Ge–As 1.9 per nm² at 2.52 Å", "structure": {"cell_A": [[4.701, 0.0, 0.0], [0.0, 11.309, 0.0], [0.0, 0.0, 57.6]], "symbols": "Cd As As As As Cd Cd As As As As Cd Cd As As As As Cd Cd As As As As Cd Cd As As As As Cd Cd As As As As Cd Cd As As As As Cd Cd As As As As Cd O Ge O O O Ge Ge O O O Ge O O O Ge Ge O O O Ge O O O Ge Ge O O O Ge O O O Ge Ge O O O Ge O O O Ge Ge O O O Ge O O O Ge Ge O O O Ge O O O Ge Ge O O O Ge O O O Ge Ge O O O Ge O O O Ge Ge O O O Ge O O O Ge Ge O O", "substrate_atoms": 48, "positions_from_the_learned_potential_A": [[0.02, 11.26, 6.63], [1.86, 1.12, 8.1], [0.64, 4.64, 7.97], [4.06, 6.67, 7.97], [2.84, 10.19, 8.11], [3.63, 3.0, 9.15], [1.07, 8.3, 9.15], [1.73, 4.6, 10.14], [0.58, 1.07, 10.18], [4.13, 10.23, 10.19], [2.97, 6.7, 10.14], [2.35, 0.0, 11.92], [4.7, 5.65, 11.92], [4.11, 1.07, 13.68], [2.94, 4.58, 13.68], [1.76, 6.73, 13.68], [0.59, 10.24, 13.68], [1.18, 2.83, 14.75], [3.53, 8.48, 14.75], [4.11, 4.58, 15.82], [2.94, 1.07, 15.82], [1.76, 10.24, 15.82], [0.59, 6.73, 15.82], [4.7, 0.0, 17.57], [2.35, 5.65, 17.57], [1.76, 1.07, 19.33], [0.59, 4.58, 19.33], [4.11, 6.73, 19.33], [2.94, 10.24, 19.33], [3.53, 2.83, 20.4], [1.18, 8.48, 20.4], [1.76, 4.58, 21.47], [0.59, 1.07, 21.47], [4.11, 10.24, 21.47], [2.94, 6.73, 21.47], [2.27, 11.17, 23.41], [0.14, 5.96, 23.11], [4.0, 0.94, 25.36], [3.05, 4.61, 24.58], [2.02, 6.85, 24.72], [0.5, 10.15, 25.46], [1.19, 2.87, 25.39], [3.54, 8.29, 26.79], [4.3, 4.53, 26.64], [2.61, 1.27, 27.43], [1.87, 10.25, 27.53], [0.82, 6.59, 26.77], [2.55, 5.3, 28.41], [4.0, 10.41, 50.97], [4.47, 0.1, 49.79], [3.78, 1.66, 49.42], [1.06, 11.13, 48.61], [1.54, 2.65, 47.98], [3.23, 2.22, 47.87], [0.89, 9.82, 47.44], [3.88, 3.77, 47.37], [3.48, 0.93, 46.72], [1.42, 10.36, 45.88], [2.41, 0.43, 45.44], [1.39, 1.79, 45.05], [3.42, 11.22, 44.11], [3.84, 2.76, 43.7], [0.8, 2.28, 43.49], [3.15, 9.88, 43.02], [1.49, 3.75, 42.81], [1.07, 0.94, 42.4], [3.73, 10.36, 41.46], [0.05, 0.42, 41.08], [3.73, 1.79, 40.7], [1.07, 11.22, 39.76], [1.49, 2.76, 39.34], [3.15, 2.28, 39.13], [0.8, 9.88, 38.67], [3.84, 3.75, 38.46], [3.42, 0.94, 38.05], [1.38, 10.36, 37.1], [2.4, 0.42, 36.73], [1.38, 1.79, 36.35], [3.42, 11.22, 35.41], [3.84, 2.76, 34.99], [0.8, 2.28, 34.78], [3.17, 9.88, 34.33], [1.48, 3.76, 34.15], [1.07, 0.97, 33.64], [3.8, 10.32, 32.77], [0.1, 0.37, 32.33], [3.71, 1.65, 31.85], [1.18, 11.23, 31.01], [1.46, 2.62, 30.51], [3.16, 2.31, 30.36], [0.86, 9.98, 29.83], [3.83, 3.89, 29.98], [3.59, 1.29, 28.93], [4.0, 4.76, 50.97], [4.47, 5.76, 49.79], [3.78, 7.31, 49.42], [1.06, 5.48, 48.61], [1.54, 8.3, 47.98], [3.23, 7.88, 47.87], [0.89, 4.17, 47.44], [3.88, 9.42, 47.37], [3.48, 6.59, 46.72], [1.42, 4.71, 45.88], [2.41, 6.09, 45.44], [1.39, 7.45, 45.05], [3.42, 5.57, 44.11], [3.84, 8.41, 43.7], [0.8, 7.94, 43.49], [3.15, 4.22, 43.02], [1.49, 9.4, 42.81], [1.07, 6.59, 42.4], [3.73, 4.7, 41.46], [0.05, 6.08, 41.08], [3.73, 7.45, 40.7], [1.07, 5.57, 39.76], [1.49, 8.41, 39.34], [3.15, 7.94, 39.13], [0.8, 4.22, 38.67], [3.84, 9.4, 38.46], [3.42, 6.59, 38.05], [1.38, 4.7, 37.1], [2.4, 6.08, 36.73], [1.38, 7.45, 36.35], [3.42, 5.57, 35.41], [3.84, 8.41, 34.99], [0.8, 7.94, 34.78], [3.14, 4.22, 34.34], [1.5, 9.41, 34.12], [1.01, 6.62, 33.66], [3.69, 4.71, 32.78], [0.0, 6.07, 32.36], [3.7, 7.41, 31.83], [1.11, 5.5, 31.16], [1.5, 8.44, 30.39], [3.22, 8.06, 30.3], [0.89, 4.24, 29.92], [3.83, 9.69, 29.88], [3.56, 7.15, 28.88]], "relaxed_positions_A": [[0.02, 11.26, 6.63], [1.86, 1.12, 8.1], [0.64, 4.64, 7.97], [4.06, 6.67, 7.97], [2.84, 10.19, 8.11], [3.63, 3.0, 9.15], [1.07, 8.3, 9.15], [1.73, 4.6, 10.14], [0.58, 1.07, 10.18], [4.13, 10.23, 10.19], [2.97, 6.7, 10.14], [2.35, 0.0, 11.92], [4.7, 5.65, 11.92], [4.11, 1.07, 13.68], [2.94, 4.58, 13.68], [1.76, 6.73, 13.68], [0.59, 10.24, 13.68], [1.18, 2.83, 14.75], [3.53, 8.48, 14.75], [4.11, 4.58, 15.82], [2.94, 1.07, 15.82], [1.76, 10.24, 15.82], [0.59, 6.73, 15.82], [4.7, 0.0, 17.57], [2.35, 5.65, 17.57], [1.76, 1.07, 19.33], [0.59, 4.58, 19.33], [4.11, 6.73, 19.33], [2.94, 10.24, 19.33], [3.53, 2.83, 20.4], [1.18, 8.48, 20.4], [1.76, 4.58, 21.47], [0.59, 1.07, 21.47], [4.11, 10.24, 21.47], [2.94, 6.73, 21.47], [2.27, 11.2, 23.42], [0.14, 5.97, 23.1], [4.03, 0.98, 25.37], [3.05, 4.65, 24.59], [1.98, 6.88, 24.71], [0.47, 10.14, 25.47], [1.18, 2.92, 25.33], [3.51, 8.26, 26.91], [4.29, 4.52, 26.67], [2.6, 1.29, 27.47], [1.84, 10.27, 27.52], [0.81, 6.61, 26.78], [2.51, 5.29, 28.39], [4.0, 10.39, 50.95], [4.48, 0.08, 49.77], [3.79, 1.64, 49.41], [1.06, 11.11, 48.59], [1.55, 2.63, 47.97], [3.23, 2.2, 47.86], [0.89, 9.81, 47.42], [3.89, 3.75, 47.36], [3.49, 0.91, 46.7], [1.43, 10.35, 45.86], [2.42, 0.41, 45.42], [1.4, 1.77, 45.03], [3.42, 11.2, 44.09], [3.84, 2.74, 43.68], [0.81, 2.26, 43.47], [3.16, 9.86, 43.01], [1.49, 3.73, 42.8], [1.07, 0.92, 42.38], [3.74, 10.34, 41.44], [0.05, 0.4, 41.06], [3.74, 1.77, 40.68], [1.07, 11.2, 39.74], [1.49, 2.74, 39.33], [3.16, 2.26, 39.12], [0.81, 9.86, 38.66], [3.84, 3.73, 38.45], [3.42, 0.92, 38.03], [1.39, 10.34, 37.09], [2.4, 0.4, 36.71], [1.38, 1.77, 36.33], [3.42, 11.2, 35.39], [3.84, 2.74, 34.98], [0.81, 2.26, 34.77], [3.17, 9.86, 34.31], [1.48, 3.75, 34.14], [1.09, 0.94, 33.64], [3.82, 10.3, 32.75], [0.12, 0.36, 32.32], [3.71, 1.63, 31.87], [1.19, 11.23, 30.99], [1.46, 2.62, 30.56], [3.15, 2.29, 30.39], [0.86, 9.96, 29.83], [3.83, 3.87, 29.99], [3.58, 1.25, 28.96], [4.0, 4.74, 50.95], [4.48, 5.74, 49.77], [3.79, 7.29, 49.41], [1.06, 5.46, 48.59], [1.55, 8.28, 47.97], [3.23, 7.86, 47.86], [0.89, 4.15, 47.42], [3.89, 9.4, 47.36], [3.49, 6.57, 46.7], [1.43, 4.69, 45.86], [2.42, 6.07, 45.42], [1.4, 7.43, 45.03], [3.42, 5.55, 44.09], [3.84, 8.39, 43.68], [0.81, 7.92, 43.47], [3.16, 4.2, 43.01], [1.49, 9.38, 42.8], [1.07, 6.57, 42.38], [3.74, 4.68, 41.44], [0.05, 6.06, 41.06], [3.74, 7.43, 40.68], [1.07, 5.55, 39.74], [1.49, 8.39, 39.33], [3.16, 7.92, 39.12], [0.81, 4.2, 38.66], [3.84, 9.38, 38.45], [3.42, 6.57, 38.03], [1.39, 4.68, 37.09], [2.4, 6.06, 36.71], [1.38, 7.43, 36.33], [3.42, 5.55, 35.39], [3.84, 8.39, 34.98], [0.81, 7.92, 34.77], [3.15, 4.2, 34.32], [1.5, 9.4, 34.11], [1.03, 6.59, 33.68], [3.7, 4.69, 32.76], [0.02, 6.06, 32.36], [3.7, 7.42, 31.9], [1.11, 5.5, 31.15], [1.5, 8.44, 30.43], [3.22, 8.04, 30.35], [0.88, 4.22, 29.92], [3.83, 9.66, 29.87], [3.57, 7.09, 28.96]], "largest_force_eV_per_A": 0.06}, "notes_on_the_results": {"warnings": ["Alone, the slab of CdAs₂ has states deep in its gap, as a face that isn't fully reconstructed does. Its bare levels, the dipole and the work may therefore be far from a real surface's, and so may the line-up where the crystals hardly bond.", "Alone, the slab of GeO₂ has states deep in its gap, as a face that isn't fully reconstructed does. Its bare levels, the dipole and the work may therefore be far from a real surface's, and so may the line-up where the crystals hardly bond.", "Alone, the slab of GeO₂ has rearranged, moving an atom of O by 1.8 Å. Its bare levels are that slab's, and the work is measured against it."]}, "run_times": ["structure search with the learned potential PET-MAD and D3 (138 atoms): 580 s on 16 vCPUs (AMD EPYC).", "r²SCAN+rVV10 potentials and edges of a bulk crystal in our DFT code, 2 runs (6 to 9 atoms): 4 to 7 s each on 16 vCPUs (AMD EPYC).", "HSE06 band edges of a bulk crystal in our DFT code, 2 runs (6 to 9 atoms): 9 to 24 s each on 16 vCPUs (AMD EPYC).", "r²SCAN+rVV10 relaxation of a slab in our DFT code, 5 runs (48 to 138 atoms): 87 to 824 s each on 16 vCPUs (AMD EPYC, Intel Xeon).", "r²SCAN+rVV10 single point of a slab in our DFT code, 5 runs (48 to 138 atoms): 38 to 211 s each on 16 vCPUs (AMD EPYC, Intel Xeon)."]}